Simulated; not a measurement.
{"series": "Diffusion of Se along grain boundaries of Ir (fcc)", "what_changes": "the boundary", "about": "These values are gathered from the members' own records, and the series may have further members that aren't given here. A pair of members is compared in the methods that have both. The methods disagree on it if two put it in opposite orders, each by more than any stated margin, and it's otherwise too close to tell if one is within that margin. Signs are counted likewise. A percentage is null where the mean size is within the margin. Agreement between methods doesn't show that they're right.", "quantities": [{"quantity": "activation energy in the easiest direction, in eV", "methods_and_checks": ["r²SCAN forms and saddles in the DFT code, from a learned potential's search, with the other methods as single points on those structures, scaled to their own lattices. They're at 0 K, with one defect in a small periodic cell. Each activation energy counts from the lowest state in its own cell, so a boundary that binds the mover can have a higher one than the crystal and still carry more. H, B, C, N and O were made to travel only as interstitials. This sort missed its lab check, of activation energies in metals. Differences between guests in one metal were off by 0.41 eV, or 148% of their measured size. Differences between metals' self-diffusion were off by 0.50 eV, or 54% of their measured size. Most guests' measurements are of the triple product, which includes segregation, and were compared with the route's top over the guest in the perfect crystal. The median of three of our higher-energy boundaries stood for a polycrystal. Each was taken in its easiest direction, though a real polycrystal needs the harder ones too."], "members": [{"member": "Σ11 (113)[1-10] symmetric tilt boundary", "r²SCAN": 2.38, "PBEsol": 2.69, "RPBE": 2.23}, {"member": "Σ5 (210)[001] symmetric tilt boundary", "r²SCAN": 1.79, "PBEsol": 1.79, "RPBE": 1.62}, {"member": "Σ5 (310)[001] symmetric tilt boundary", "r²SCAN": 2.03, "PBEsol": 2.11, "RPBE": 1.9}], "agreement": {"margin": 0.05, "all methods": {"on_each_member's_sign": {"agree": 3, "disagree": 0}, "on_each_pair's_order": {"agree": 3, "disagree": 0}}, "PBEsol against r²SCAN": {"on_each_member's_sign": {"agree": 3, "disagree": 0}, "on_each_pair's_order": {"agree": 3, "disagree": 0}, "mean_difference": 0.13, "mean_absolute_difference_as_percent_of_the_mean_size": 6.3, "mean_absolute_difference_in_changes_between_members_as_percent_of_their_mean_size": 52.5}, "RPBE against r²SCAN": {"on_each_member's_sign": {"agree": 3, "disagree": 0}, "on_each_pair's_order": {"agree": 3, "disagree": 0}, "mean_difference": -0.15, "mean_absolute_difference_as_percent_of_the_mean_size": 7.3, "mean_absolute_difference_in_changes_between_members_as_percent_of_their_mean_size": 6.8}}}, {"quantity": "segregation energy of the lowest state, in eV (negative where it's bound)", "methods_and_checks": ["r²SCAN forms and saddles in the DFT code, from a learned potential's search, with the other methods as single points on those structures, scaled to their own lattices. They're at 0 K, with one defect in a small periodic cell. Each activation energy counts from the lowest state in its own cell, so a boundary that binds the mover can have a higher one than the crystal and still carry more. H, B, C, N and O were made to travel only as interstitials. This sort missed its lab check, of activation energies in metals. Differences between guests in one metal were off by 0.41 eV, or 148% of their measured size. Differences between metals' self-diffusion were off by 0.50 eV, or 54% of their measured size. Most guests' measurements are of the triple product, which includes segregation, and were compared with the route's top over the guest in the perfect crystal. The median of three of our higher-energy boundaries stood for a polycrystal. Each was taken in its easiest direction, though a real polycrystal needs the harder ones too."], "members": [{"member": "Σ11 (113)[1-10] symmetric tilt boundary", "r²SCAN": -0.92, "PBEsol": -0.87, "RPBE": -0.8}, {"member": "Σ5 (210)[001] symmetric tilt boundary", "r²SCAN": -1.74, "PBEsol": -1.62, "RPBE": -1.51}, {"member": "Σ5 (310)[001] symmetric tilt boundary", "r²SCAN": -1.64, "PBEsol": -1.5, "RPBE": -1.46}], "agreement": {"margin": 0.05, "all methods": {"on_each_member's_sign": {"agree": 3, "disagree": 0}, "on_each_pair's_order": {"agree": 2, "disagree": 0, "too_close_to_tell": 1}}, "PBEsol against r²SCAN": {"on_each_member's_sign": {"agree": 3, "disagree": 0}, "on_each_pair's_order": {"agree": 3, "disagree": 0}, "mean_difference": 0.103, "mean_absolute_difference_as_percent_of_the_mean_size": 7.2, "mean_absolute_difference_in_changes_between_members_as_percent_of_their_mean_size": 11.0}, "RPBE against r²SCAN": {"on_each_member's_sign": {"agree": 3, "disagree": 0}, "on_each_pair's_order": {"agree": 2, "disagree": 0, "too_close_to_tell": 1}, "mean_difference": 0.177, "mean_absolute_difference_as_percent_of_the_mean_size": 12.3, "mean_absolute_difference_in_changes_between_members_as_percent_of_their_mean_size": 13.4}}}, {"quantity": "activation energy in the easiest direction less the perfect crystal's, in eV", "methods_and_checks": ["r²SCAN forms and saddles in the DFT code, from a learned potential's search, with the other methods as single points on those structures, scaled to their own lattices. They're at 0 K, with one defect in a small periodic cell. Each activation energy counts from the lowest state in its own cell, so a boundary that binds the mover can have a higher one than the crystal and still carry more. H, B, C, N and O were made to travel only as interstitials. This sort missed its lab check, of activation energies in metals. Differences between guests in one metal were off by 0.41 eV, or 148% of their measured size. Differences between metals' self-diffusion were off by 0.50 eV, or 54% of their measured size. Most guests' measurements are of the triple product, which includes segregation, and were compared with the route's top over the guest in the perfect crystal. The median of three of our higher-energy boundaries stood for a polycrystal. Each was taken in its easiest direction, though a real polycrystal needs the harder ones too."], "members": [{"member": "Σ11 (113)[1-10] symmetric tilt boundary", "r²SCAN": -0.74, "PBEsol": -0.89, "RPBE": -0.84}, {"member": "Σ5 (210)[001] symmetric tilt boundary", "r²SCAN": -1.33, "PBEsol": -1.79, "RPBE": -1.45}, {"member": "Σ5 (310)[001] symmetric tilt boundary", "r²SCAN": -1.09, "PBEsol": -1.47, "RPBE": -1.17}], "agreement": {"margin": 0.05, "all methods": {"on_each_member's_sign": {"agree": 3, "disagree": 0}, "on_each_pair's_order": {"agree": 3, "disagree": 0}}, "PBEsol against r²SCAN": {"on_each_member's_sign": {"agree": 3, "disagree": 0}, "on_each_pair's_order": {"agree": 3, "disagree": 0}, "mean_difference": -0.33, "mean_absolute_difference_as_percent_of_the_mean_size": 31.3, "mean_absolute_difference_in_changes_between_members_as_percent_of_their_mean_size": 52.5}, "RPBE against r²SCAN": {"on_each_member's_sign": {"agree": 3, "disagree": 0}, "on_each_pair's_order": {"agree": 3, "disagree": 0}, "mean_difference": -0.1, "mean_absolute_difference_as_percent_of_the_mean_size": 9.5, "mean_absolute_difference_in_changes_between_members_as_percent_of_their_mean_size": 6.8}}}, {"quantity": "activation energy of that mover's dilute flux in the easiest direction less the perfect crystal's, in eV (with the segregation energy counted)", "methods_and_checks": ["r²SCAN forms and saddles in the DFT code, from a learned potential's search, with the other methods as single points on those structures, scaled to their own lattices. They're at 0 K, with one defect in a small periodic cell. Each activation energy counts from the lowest state in its own cell, so a boundary that binds the mover can have a higher one than the crystal and still carry more. H, B, C, N and O were made to travel only as interstitials. This sort missed its lab check, of activation energies in metals. Differences between guests in one metal were off by 0.41 eV, or 148% of their measured size. Differences between metals' self-diffusion were off by 0.50 eV, or 54% of their measured size. Most guests' measurements are of the triple product, which includes segregation, and were compared with the route's top over the guest in the perfect crystal. The median of three of our higher-energy boundaries stood for a polycrystal. Each was taken in its easiest direction, though a real polycrystal needs the harder ones too."], "members": [{"member": "Σ11 (113)[1-10] symmetric tilt boundary", "r²SCAN": -1.65, "PBEsol": -1.76, "RPBE": -1.64}, {"member": "Σ5 (210)[001] symmetric tilt boundary", "r²SCAN": -3.07, "PBEsol": -3.41, "RPBE": -2.96}, {"member": "Σ5 (310)[001] symmetric tilt boundary", "r²SCAN": -2.72, "PBEsol": -2.97, "RPBE": -2.63}], "agreement": {"margin": 0.05, "all methods": {"on_each_member's_sign": {"agree": 3, "disagree": 0}, "on_each_pair's_order": {"agree": 3, "disagree": 0}}, "PBEsol against r²SCAN": {"on_each_member's_sign": {"agree": 3, "disagree": 0}, "on_each_pair's_order": {"agree": 3, "disagree": 0}, "mean_difference": -0.233, "mean_absolute_difference_as_percent_of_the_mean_size": 9.4, "mean_absolute_difference_in_changes_between_members_as_percent_of_their_mean_size": 16.2}, "RPBE against r²SCAN": {"on_each_member's_sign": {"agree": 3, "disagree": 0}, "on_each_pair's_order": {"agree": 3, "disagree": 0}, "mean_difference": 0.07, "mean_absolute_difference_as_percent_of_the_mean_size": 2.8, "mean_absolute_difference_in_changes_between_members_as_percent_of_their_mean_size": 7.0}}}]}